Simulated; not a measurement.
{"formula": "GdY3(PO4)4", "space_group": "Cm", "property": "effective masses", "method": {"name": "r²SCAN without spin–orbit coupling or phonons, as the bare bands' conductivity masses, averaged over each edge's carriers at 300 K", "program": "The DFT code and BoltzTraP2 26.3.1"}, "notes": ["A carrier's mass is the harmonic mean over directions.", "The distance to the next band is the least at one k-point, among the states within 0.1 eV of the edge.", "A density-of-states mass is that of one band with both spins which would hold as many carriers.", "Spin–orbit coupling on its heavy atoms can change the masses markedly.", "The moments are held in their order, which a real crystal may have lost at 300 K. Another order, even of nearly the same energy, can halve or double a heavy mass.", "Values are capped at 50 mₑ. A heavier mass is only rough, and the interpolation's noise can make it far too light.", "The calculated cell is nearly 2 copies of a smaller one. That folds the bands, so the next band can be the same one, brought from another wavevector.", "The remaining notes are on the crystal's structure and ground state.", "The gap in r²SCAN is typically 20 to 30% too narrow, by our tests.", "r²SCAN can choose the wrong magnetic order, or give one to a crystal that really has none."], "caution": "Some of these results are doubtful; see the notes after them.", "values": {"electron_mass_mₑ": "over 50", "electron_masses_by_direction_mₑ": {"along b": "over 50", "along a": "over 50", "normal to the ab plane": "over 50"}, "electron_density_of_states_mass_mₑ": 44, "effective_density_of_conduction_states_at_300_K_per_cm3": 7.3e+21, "distance_to_the_next_conduction_band_of_its_spin_eV": 0.0, "distance_to_the_conduction_bottom_of_the_other_spin_eV": 1.3, "hole_mass_mₑ": 3.3, "hole_masses_by_direction_mₑ": {"along b": 2.4, "along [10−1]": 2.6, "along [101]": 8.6}, "hole_density_of_states_mass_mₑ": 4.1, "effective_density_of_valence_states_at_300_K_per_cm3": 2.1e+20, "distance_to_the_next_valence_band_of_its_spin_eV": 0.01, "distance_to_the_valence_top_of_the_other_spin_eV": 0.0}, "structure": {"cell": {"a": 9.192, "b": 6.925, "c": 9.192, "beta": 97.77}, "sites": [["Gd", "2a", -0.0001, 0, 0], ["Y", "2a", 0.1247, 0, 0.6245], ["Y", "2a", 0.4999, 0, 0.5002], ["Y", "2a", 0.6251, 0, 0.1257], ["P", "2a", 0.2513, 0, 0.2512], ["P", "2a", 0.3756, 0, 0.8737], ["P", "2a", 0.7485, 0, 0.749], ["P", "2a", 0.8742, 0, 0.3764], ["O", "2a", 0.2091, 0, 0.8808], ["O", "2a", 0.2433, 0, 0.4176], ["O", "2a", 0.383, 0, 0.7073], ["O", "2a", 0.4179, 0, 0.2433], ["O", "2a", 0.7077, 0, 0.3839], ["O", "2a", 0.7399, 0, 0.9154], ["O", "2a", 0.8813, 0, 0.2098], ["O", "2a", 0.9148, 0, 0.7402], ["O", "4b", 0.1692, 0.3255, 0.6698], ["O", "4b", 0.1726, 0.1751, 0.1724], ["O", "4b", 0.4548, 0.1733, 0.9541], ["O", "4b", 0.4542, 0.3258, 0.4552]], "relaxed_in": "r²SCAN", "starting_structure": "a guess, made by putting other elements into another crystal's structure, and relaxing or resizing it with learned potentials"}, "ground_state": {"method": "r²SCAN", "program": "dft", "energy_above_hull_meV_per_atom": 1, "magnetic_order": "ferromagnetic", "kind_of_order_is_decided_in_this_method": false}, "notes_on_the_results": {"notes": ["Electrons: 340 mₑ along b, 690 along a and 9000 normal to the ab plane, with a harmonic mean of 670. Their density-of-states mass, that of one band with both spins which would hold as many carriers as all their valleys do, is 43.9 mₑ. At the edge's own wavevector, the next band of its spin lies 0.01 eV higher. Among the states within 0.1 eV of the edge, that vertical distance falls to zero. The other spin's edge lies about 1.30 eV higher.", "The conduction bottom is probably gadolinium's empty 4f level, as it chiefly was in 161 of the 162 similar crystals with such heavy electrons whose edges we analysed. The electrons' masses then depend strongly on where that level falls, and in one repeat a second code's was nearly three times as heavy.", "The remaining notes are on the crystal's structure and ground state.", "The magnetic order is undecided, since the lowest states are too close to rank with confidence."], "on_the_method": {"known_error": "We have no test on magnets or on bands as narrow as its electrons' and holes', whose masses depend strongly on the functional, and whose real carriers often hop as small polarons."}}, "run_times": {"this_property": ["r²SCAN single point with band energies, 5 runs (24 atoms, 128 k-points, spin-polarised): from 45 s (bands at 55 k-points) to 4.4 min (bands at 320 k-points) on 16 vCPUs, summing to 13 min.", "BoltzTraP2, band interpolation and Boltzmann transport (24 atoms, 20 bands, 582 irreducible k-points): 8 s on 4 vCPUs (Intel Xeon).", "Together these used 3.4 vCPU-hours."]}}